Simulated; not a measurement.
{"material": "C2/m TaSb₂(20-1) on I4₁/amd ZrSiO₄(110)", "family": "metals on semiconductors and insulators", "design": {"substrate": "ZrSiO4", "film": "TaSb2", "fit": 1}, "method": "One abrupt interface between two stoichiometric slabs in vacuum, at 0 K, with the film strained to the substrate. Indices are on the axes of each space group's standard setting. Each crystal was relaxed beforehand in r²SCAN+rVV10 in VASP. The learned potential PET-MAD ranked its faces and endings, and with D3 chose the arrangement, and but for magnetic metals and some other magnets set the film's thinning and inner displacements and each slab's far face, which DFT holds as they are. r²SCAN+rVV10 in our DFT code (PAW, 480 eV, dipole correction) relaxed up to 6 Å on each side of the interface, and the same atoms of each slab alone, for up to three pairs of endings. The values are those of the pair with the highest work of separation less the cost of its two cuts, which is the potential's less what the bare slabs gain in DFT. Band edges are those of the unstrained bulk crystals in HSE06, plus any spin–orbit shift from r²SCAN in VASP, lined up by the atoms' potentials in each slab's middle, and followed to the interface along any field there.", "check_against_measurements": {"summary": "The barriers were compared with published measurements on 249 pairs, whatever face was measured and with a pair's two barriers related by its measured gap, and were 0.45 eV off for electrons and 0.53 for holes (root mean square), with the largest misses on wide gaps. Their differences between two substrates under one metal beat predicting none, though for electrons only narrowly without the gaps of over 5 eV, but those between two metals on one substrate didn't: they were 0.44 eV off against 0.38, though 70% of those measured at 0.2 eV or more had the right sign. The works were compared with those of 62 pairs, mostly from liquid drops on ceramics or glass and then raised by 28% (the median by which the solid metals' calculated surface energies exceed their liquids' measured surface tensions), and were 0.76 J/m² too high on average, most of all on nitrides, SiC and diamond, and their differences were worse than predicting none (1.04 against 0.54 J/m²). The dipole is unchecked. Where two metals' barriers were calculated to differ by 0.65 eV or more, the measured difference was typically a third of that, so a ranking of metals is the calculation's, and may not hold in real contacts. The 25 electron barriers that were calculated at 0.6 eV or less, with 1.5 eV or more for holes, were 0.5 eV too low on average. About a fifth of the library was added after this comparison: most of its magnets, ordered alloys and semimetals, every crystal of over 24 atoms, and those with Pr, Nd or a noble gas. Eleven electron barriers with those metals, seven of them Cr's, were then 0.77 eV off, or 0.43 without Cr on BN, which was 2.2 eV too low. Three more were stopped unfinished.", "properties": {"electron barrier": {"bar": "missed, with an error in a change of substrate of 0.63 eV, against a bar of 0.40 and 1.31 for predicting no change", "least_change_taken_as_resolved": "0.65 eV"}, "hole barrier": {"bar": "missed, with an error in a change of substrate of 0.80 eV, against a bar of 0.40 and 1.71 for predicting no change", "least_change_taken_as_resolved": "0.8 eV"}}, "failed": {"a barrier's change between two metals on one substrate": "an error of 0.44 eV, against a bar of 0.40 and 0.38 for predicting no change", "work of separation": "an error in a change of 1.04 J/m², against a bar of 0.45 and 0.54 for predicting no change"}}, "known_limit": "Against measurements of liquid metals on crystals with a gap, this method's works of separation did worse than predicting no change. They are those of ideal, clean faces, and can be many times the measured ones, above all on diamond, SiC and nitrides.", "warnings": ["Nothing tests how far the two crystals would react in time, or whether this interface could be grown. Other faces, endings or oxygen contents can give very different values."], "caution": "Some of these results are doubtful; see the notes after them.", "substrate": {"formula": "ZrSiO4", "space_group": "I4_1/amd", "lattice_lengths_A": [6.605, 6.605, 5.99], "face": "(110)", "cells_in_the_ending": 1, "outer_planes_before_relaxing": "O₂, ZrSi at 0.9 Å, O₂ at 1.7 Å, O₂ at 2.3 Å", "on_the_relaxed_bare_face": "each element's outermost atom lies at a depth of 0.0 Å for O, 0.8 Å for Si and 1.0 Å for Zr", "hse06_gap_eV": 6.49, "r2scan_rvv10_gap_without_spin_orbit_coupling_eV": 5.27, "spin_orbit_coupling_included": true, "bare_ionisation_energy_eV": 9.27, "bare_electron_affinity_eV": 2.78}, "film": {"formula": "TaSb2", "space_group": "C2/m", "lattice_lengths_A": [10.245, 3.672, 8.328], "face": "(20-1)", "cells_in_the_ending": 1, "outer_planes_before_relaxing": "Sb, Sb at 0.3 Å, Ta at 1.0 Å, Ta at 2.1 Å", "on_the_relaxed_bare_face": "each element's outermost atom lies at a depth of 0.0 Å for Sb and 1.1 Å for Ta", "note": "The lattice lengths are the unstrained crystal's, and the bare levels the strained film's.", "bare_work_function_eV": 4.86}, "fit": "4 cells of TaSb₂(20-1) on 4 of ZrSiO₄(110), with [1-32] along [1-10], in 111.9 Å² and 264 atoms; the film is strained by +3.5% and +1.8% in the plane and −1.2% along its normal", "values": {"electron_barrier_eV": 1.91, "hole_barrier_eV": 4.58, "work_of_separation_J_per_m2": 0.33, "shortest_distance_across_A": 2.16, "interface_dipole_eV": 0.18}, "standard_errors": {}, "definitions": {"electron_barrier_eV": "The substrate's conduction edge less the Fermi level.", "hole_barrier_eV": "The Fermi level less the substrate's valence edge.", "work_of_separation_J_per_m2": "The energy to part the interface into two relaxed slabs, with the film still strained.", "shortest_distance_across_A": "The shortest distance between an atom of the substrate and one of the film.", "interface_dipole_eV": "How far joining raises the film's levels against the substrate's, from where a common vacuum level puts them."}, "search": ["the learned potential PET-MAD, with D3's dispersion, relaxed 32 placings, and has a work of separation of 0.55 J/m² for this one", "ZrSiO₄ ends, before relaxing and in one cell of its face, in O₂, ZrSi at 0.9 Å, O₂ at 1.7 Å, O₂ at 2.3 Å", "TaSb₂ ends, before relaxing and in one cell of its face, in Sb, Sb at 0.3 Å, Ta at 1.0 Å, Ta at 2.1 Å"], "other_endings": [], "bonding": "shortest distance across 2.16 Å (Sb–O, the film's atom first); contacts within 1.17 times their covalent radii and 0.7 Å of both atoms' shortest: Sb–O 1.8 per nm² at 2.16–2.28 Å, Ta–O 2.7 per nm² at 2.31–2.46 Å, Sb–Zr 2.7 per nm² at 2.98–3.08 Å", "structure": {"cell_A": [[-7.864, 5.042, 0.0], [-6.466, -10.084, 0.0], [0.0, 0.0, 46.08]], "symbols": "O O Zr Si O O O O Zr Si O O O O Zr Si O O O O Zr Si O O O O Zr Si O O O O Zr Si O O O O Zr Si O O O O Zr Si O O O O Zr Si O O O O Zr Si O O O O Zr Si O O O O Zr Si O O O O Zr Si O O O O Zr Si O O O O Zr Si O O O O Zr Si O O O O Zr Si O O O O Zr Si O O O O Zr Si O O O O Zr Si O O O O Zr Si O O O O Zr Si O O O O Zr Si O O O O Zr Si O O O O Zr Si O O O O Zr Si O O O O Zr Si O O O O Zr Si O O O O Zr Si O O O O Zr Si O O O O Zr Si O O O O Zr Si O O Sb Sb Ta Ta Sb Sb Sb Sb Ta Ta Sb Sb Sb Sb Ta Ta Sb Sb Sb Sb Ta Ta Sb Sb Sb Sb Ta Ta Sb Sb Sb Sb Ta Ta Sb Sb Sb Sb Ta Ta Sb Sb Sb Sb Ta Ta Sb Sb Sb Sb Ta Ta Sb Sb Sb Sb Ta Ta Sb Sb Sb Sb Ta Ta Sb Sb Sb Sb Ta Ta Sb Sb", "substrate_atoms": 192, "positions_from_the_learned_potential_A": [[-4.59, -3.95, 6.62], [-9.73, -1.1, 6.61], [-8.33, -0.0, 7.65], [-9.94, -2.52, 7.41], [-5.74, -2.81, 8.35], [-8.6, -2.23, 8.37], [-7.46, -4.62, 9.05], [-6.88, -0.41, 9.06], [-7.17, -2.52, 9.88], [-3.23, -5.04, 9.91], [-8.92, -3.68, 10.77], [-5.41, -1.36, 10.77], [-8.18, -1.37, 11.37], [-6.15, -3.68, 11.36], [-9.94, -2.52, 12.23], [-8.32, -0.0, 12.23], [-9.63, -0.44, 13.09], [-4.7, -4.6, 13.09], [-5.86, -2.08, 13.71], [-8.47, -2.96, 13.71], [-11.1, -0.0, 14.57], [-7.16, -2.52, 14.57], [-7.31, -1.15, 15.43], [-7.02, -3.89, 15.43], [-4.24, -3.89, 16.04], [-10.09, -1.15, 16.04], [-6.01, -5.04, 16.9], [-9.94, -2.52, 16.9], [-5.7, -2.96, 17.76], [-8.63, -2.08, 17.76], [-7.48, -4.6, 18.38], [-6.85, -0.44, 18.38], [-7.16, -2.52, 19.24], [-11.1, -0.0, 19.24], [-8.92, -3.69, 20.13], [-5.41, -1.37, 20.12], [-8.14, -1.39, 20.74], [-6.17, -3.65, 20.8], [-9.93, -2.51, 21.53], [-8.3, -0.01, 21.55], [-9.67, -0.44, 22.31], [-4.74, -4.53, 22.54], [-5.98, -2.08, 23.3], [-8.56, -2.92, 23.16], [-8.9, -5.04, 23.88], [-7.32, -2.51, 24.16], [-7.49, -1.16, 25.06], [-7.42, -3.95, 25.02], [-6.9, 1.09, 6.62], [-4.18, -1.1, 6.61], [-2.78, -0.0, 7.65], [-4.39, -2.52, 7.41], [-8.06, 2.24, 8.35], [-3.05, -2.23, 8.37], [-9.78, 0.42, 9.05], [-1.33, -0.41, 9.06], [-1.62, -2.52, 9.88], [-5.55, 0.0, 9.91], [-3.37, -3.68, 10.77], [-7.72, 3.68, 10.77], [-2.63, -1.37, 11.37], [-8.46, 1.36, 11.36], [-4.39, -2.52, 12.23], [-2.77, -0.0, 12.23], [-4.08, -0.44, 13.09], [-7.02, 0.44, 13.09], [-8.18, 2.96, 13.71], [-2.92, -2.96, 13.71], [-5.55, -0.0, 14.57], [-9.48, 2.52, 14.57], [-1.76, -1.15, 15.43], [-9.33, 1.15, 15.43], [-6.56, 1.15, 16.04], [-4.54, -1.15, 16.04], [-8.32, 0.0, 16.9], [-4.39, -2.52, 16.9], [-8.01, 2.08, 17.76], [-3.09, -2.08, 17.76], [-9.79, 0.44, 18.38], [-1.3, -0.44, 18.38], [-1.62, -2.52, 19.24], [-5.55, -0.0, 19.24], [-3.38, -3.7, 20.16], [-7.72, 3.67, 20.09], [-2.62, -1.39, 20.81], [-8.42, 1.34, 20.68], [-4.42, -2.51, 21.63], [-2.8, -0.02, 21.65], [-4.18, -0.46, 22.42], [-7.04, 0.43, 22.47], [-8.21, 3.02, 22.91], [-2.98, -2.83, 23.27], [-11.01, 0.04, 23.82], [-9.33, 2.43, 23.95], [-1.14, -1.49, 25.1], [-9.15, 0.91, 24.39], [-7.82, -8.99, 6.62], [-6.5, 3.94, 6.61], [-11.56, -5.04, 7.65], [-6.71, 2.52, 7.41], [-8.98, -7.85, 8.35], [-5.36, 2.82, 8.37], [-4.23, 0.42, 9.05], [-10.11, -5.46, 9.06], [-10.4, -7.56, 9.88], [-0.0, 0.0, 9.91], [-5.68, 1.36, 10.77], [-8.64, -6.41, 10.77], [-11.42, -6.41, 11.37], [-2.91, 1.36, 11.36], [-6.71, 2.52, 12.23], [-11.56, -5.04, 12.23], [-12.86, -5.48, 13.09], [-1.47, 0.44, 13.09], [-9.09, -7.12, 13.71], [-5.24, 2.08, 13.71], [-0.0, -0.0, 14.57], [-3.93, 2.52, 14.57], [-10.54, -6.2, 15.43], [-3.79, 1.15, 15.43], [-7.48, -8.93, 16.04], [-6.85, 3.89, 16.04], [-2.77, -0.0, 16.9], [-6.71, 2.52, 16.9], [-8.93, -8.0, 17.76], [-5.4, 2.96, 17.76], [-4.24, 0.44, 18.38], [-10.09, -5.48, 18.38], [-3.93, 2.52, 19.24], [-0.0, -0.0, 19.24], [-5.67, 1.35, 20.12], [-8.64, -6.4, 20.13], [-11.39, -6.42, 20.72], [-2.91, 1.34, 20.77], [-6.71, 2.51, 21.52], [-11.55, -5.04, 21.54], [-12.89, -5.49, 22.35], [-1.55, 0.42, 22.6], [-9.1, -7.13, 23.04], [-5.31, 2.13, 23.07], [-5.63, 0.0, 23.92], [-3.93, 2.42, 23.89], [-10.44, -6.29, 24.8], [-3.84, 0.97, 24.6], [-10.13, -3.95, 6.62], [-7.41, -6.15, 6.61], [-6.01, -5.04, 7.65], [-7.62, -7.56, 7.41], [-11.29, -2.81, 8.35], [-6.28, -7.27, 8.37], [-13.01, -4.62, 9.05], [-4.56, -5.46, 9.06], [-4.85, -7.56, 9.88], [-8.78, -5.04, 9.91], [-6.6, -8.72, 10.77], [-10.96, -1.36, 10.77], [-5.87, -6.41, 11.37], [-11.69, -3.68, 11.36], [-7.62, -7.56, 12.23], [-6.01, -5.04, 12.23], [-7.31, -5.48, 13.09], [-10.25, -4.6, 13.09], [-11.41, -2.08, 13.71], [-6.15, -8.0, 13.71], [-8.78, -5.04, 14.57], [-12.71, -2.52, 14.57], [-5.0, -6.2, 15.43], [-12.57, -3.89, 15.43], [-9.79, -3.89, 16.04], [-7.77, -6.2, 16.04], [-11.56, -5.04, 16.9], [-7.62, -7.56, 16.9], [-11.24, -2.96, 17.76], [-6.32, -7.12, 17.76], [-13.03, -4.6, 18.38], [-4.54, -5.48, 18.38], [-4.85, -7.56, 19.24], [-8.78, -5.04, 19.24], [-6.6, -8.74, 20.15], [-10.95, -1.38, 20.08], [-5.87, -6.39, 20.8], [-11.69, -3.68, 20.7], [-7.64, -7.56, 21.58], [-6.03, -5.01, 21.66], [-7.33, -5.43, 22.54], [-10.29, -4.59, 22.45], [-11.43, -1.99, 22.94], [-6.25, -7.93, 23.14], [-14.23, -5.06, 23.82], [-12.67, -2.53, 23.83], [-4.84, -6.22, 24.78], [-12.43, -3.99, 24.42], [-5.39, -6.23, 39.47], [-9.24, -0.83, 39.25], [-11.14, -2.9, 38.41], [-6.86, -0.63, 37.39], [-8.76, -2.71, 36.85], [-4.28, -6.12, 36.42], [-5.95, -8.19, 34.48], [-9.67, -2.77, 34.16], [-4.06, -6.1, 33.53], [-7.34, -2.59, 32.42], [-9.6, -0.89, 31.79], [-12.61, -3.02, 31.47], [-7.09, -2.57, 29.46], [-10.36, -1.01, 29.03], [-12.36, -3.02, 28.53], [-7.96, -0.96, 27.24], [-10.11, -2.8, 26.44], [-5.78, -6.3, 26.68], [-12.9, -4.97, 39.47], [-8.89, -4.62, 39.25], [-10.79, -6.69, 38.41], [-6.51, -4.41, 37.39], [-8.41, -6.49, 36.85], [-11.79, -4.86, 36.42], [-7.0, 3.16, 34.48], [-9.32, -6.55, 34.16], [-11.58, -4.84, 33.53], [-6.99, -6.37, 32.42], [-9.25, -4.67, 31.79], [-5.8, 3.28, 31.47], [-6.79, -6.38, 29.54], [-10.05, -4.58, 29.08], [-5.58, 3.31, 28.54], [-7.74, -4.27, 27.23], [-9.61, -6.54, 26.89], [-13.18, -5.0, 26.64], [-6.09, 1.34, 39.47], [-8.54, -8.4, 39.25], [-3.97, -0.38, 38.41], [-6.16, -8.2, 37.39], [-1.6, -0.19, 36.85], [-4.98, 1.44, 36.42], [-6.65, -0.62, 34.48], [-2.51, -0.25, 34.16], [-4.76, 1.47, 33.53], [-0.17, -0.07, 32.42], [-8.9, -8.45, 31.79], [-5.45, -0.5, 31.47], [-7.81, 4.96, 29.55], [-3.37, 1.62, 29.23], [-5.35, -0.33, 28.59], [-7.47, -8.41, 27.6], [-3.01, -0.14, 26.92], [-6.44, 1.46, 26.48], [-5.74, -2.44, 39.47], [-1.72, -2.1, 39.25], [-3.62, -4.16, 38.41], [-7.2, 3.15, 37.39], [-9.11, 1.07, 36.85], [-4.63, -2.34, 36.42], [-6.3, -4.41, 34.48], [-10.02, 1.01, 34.16], [-4.41, -2.32, 33.53], [-7.69, 1.19, 32.42], [-2.08, -2.15, 31.79], [-5.1, -4.28, 31.47], [-7.6, 1.27, 29.43], [-3.07, -2.21, 29.14], [-4.86, -4.41, 28.61], [-8.68, 3.13, 27.41], [-10.35, 0.8, 26.69], [-5.42, -2.45, 26.67]], "relaxed_positions_A": [[-4.59, -3.95, 6.62], [-9.73, -1.1, 6.61], [-8.33, -0.0, 7.65], [-9.94, -2.52, 7.41], [-5.74, -2.81, 8.35], [-8.6, -2.23, 8.37], [-7.46, -4.62, 9.05], [-6.88, -0.41, 9.06], [-7.17, -2.52, 9.88], [-3.23, -5.04, 9.91], [-8.92, -3.68, 10.77], [-5.41, -1.36, 10.77], [-8.18, -1.37, 11.37], [-6.15, -3.68, 11.36], [-9.94, -2.52, 12.23], [-8.32, 0.0, 12.23], [-9.63, -0.44, 13.09], [-4.7, -4.6, 13.09], [-5.86, -2.08, 13.71], [-8.47, -2.96, 13.71], [-11.1, 0.0, 14.57], [-7.16, -2.52, 14.57], [-7.31, -1.15, 15.43], [-7.02, -3.89, 15.43], [-4.24, -3.89, 16.04], [-10.09, -1.15, 16.04], [-6.01, -5.04, 16.9], [-9.94, -2.52, 16.9], [-5.7, -2.96, 17.76], [-8.63, -2.08, 17.76], [-7.48, -4.6, 18.38], [-6.85, -0.44, 18.38], [-7.16, -2.52, 19.24], [-11.1, 0.0, 19.24], [-8.92, -3.68, 20.1], [-5.4, -1.38, 20.1], [-8.13, -1.38, 20.7], [-6.17, -3.66, 20.76], [-9.93, -2.5, 21.54], [-8.31, -0.01, 21.53], [-9.67, -0.46, 22.28], [-4.73, -4.52, 22.51], [-5.97, -2.11, 23.23], [-8.55, -2.93, 23.13], [-8.89, -5.04, 23.86], [-7.31, -2.51, 24.14], [-7.44, -1.13, 24.98], [-7.44, -3.96, 25.0], [-6.9, 1.09, 6.62], [-4.18, -1.1, 6.61], [-2.78, -0.0, 7.65], [-4.39, -2.52, 7.41], [-8.06, 2.24, 8.35], [-3.05, -2.23, 8.37], [-9.78, 0.42, 9.05], [-1.33, -0.41, 9.06], [-1.62, -2.52, 9.88], [-5.55, 0.0, 9.91], [-3.37, -3.68, 10.77], [-7.72, 3.68, 10.77], [-2.63, -1.37, 11.37], [-8.46, 1.36, 11.36], [-4.39, -2.52, 12.23], [-2.77, 0.0, 12.23], [-4.08, -0.44, 13.09], [-7.02, 0.44, 13.09], [-8.18, 2.96, 13.71], [-2.92, -2.96, 13.71], [-5.55, 0.0, 14.57], [-9.48, 2.52, 14.57], [-1.76, -1.15, 15.43], [-9.33, 1.15, 15.43], [-6.56, 1.15, 16.04], [-4.54, -1.15, 16.04], [-8.32, 0.0, 16.9], [-4.39, -2.52, 16.9], [-8.01, 2.08, 17.76], [-3.09, -2.08, 17.76], [-9.79, 0.44, 18.38], [-1.3, -0.44, 18.38], [-1.62, -2.52, 19.24], [-5.55, 0.0, 19.24], [-3.38, -3.69, 20.13], [-7.71, 3.66, 20.06], [-2.61, -1.39, 20.78], [-8.44, 1.35, 20.66], [-4.42, -2.5, 21.64], [-2.8, -0.02, 21.63], [-4.19, -0.46, 22.39], [-7.03, 0.44, 22.42], [-8.21, 3.03, 22.9], [-2.97, -2.82, 23.25], [-11.0, 0.05, 23.82], [-9.32, 2.42, 23.95], [-1.13, -1.51, 25.11], [-9.13, 0.89, 24.34], [-7.82, -8.99, 6.62], [-6.5, 3.94, 6.61], [-11.56, -5.04, 7.65], [-6.71, 2.52, 7.41], [-8.98, -7.85, 8.35], [-5.36, 2.82, 8.37], [-4.23, 0.42, 9.05], [-10.11, -5.46, 9.06], [-10.4, -7.56, 9.88], [-0.0, 0.0, 9.91], [-5.68, 1.36, 10.77], [-8.64, -6.41, 10.77], [-11.42, -6.41, 11.37], [-2.91, 1.36, 11.36], [-6.71, 2.52, 12.23], [-11.56, -5.04, 12.23], [-12.86, -5.48, 13.09], [-1.47, 0.44, 13.09], [-9.09, -7.12, 13.71], [-5.24, 2.08, 13.71], [0.0, 0.0, 14.57], [-3.93, 2.52, 14.57], [-10.54, -6.2, 15.43], [-3.79, 1.15, 15.43], [-7.48, -8.93, 16.04], [-6.85, 3.89, 16.04], [-2.77, 0.0, 16.9], [-6.71, 2.52, 16.9], [-8.93, -8.0, 17.76], [-5.4, 2.96, 17.76], [-4.24, 0.44, 18.38], [-10.09, -5.48, 18.38], [-3.93, 2.52, 19.24], [0.0, 0.0, 19.24], [-5.68, 1.37, 20.09], [-8.63, -6.41, 20.1], [-11.38, -6.41, 20.7], [-2.91, 1.34, 20.73], [-6.71, 2.53, 21.53], [-11.56, -5.04, 21.53], [-12.9, -5.48, 22.31], [-1.54, 0.44, 22.57], [-9.12, -7.14, 23.02], [-5.33, 2.16, 23.07], [-5.66, -0.0, 23.9], [-3.94, 2.41, 23.9], [-10.39, -6.31, 24.82], [-3.88, 0.95, 24.58], [-10.13, -3.95, 6.62], [-7.41, -6.15, 6.61], [-6.01, -5.04, 7.65], [-7.62, -7.56, 7.41], [-11.29, -2.81, 8.35], [-6.28, -7.27, 8.37], [-13.01, -4.62, 9.05], [-4.56, -5.46, 9.06], [-4.85, -7.56, 9.88], [-8.78, -5.04, 9.91], [-6.6, -8.72, 10.77], [-10.96, -1.36, 10.77], [-5.87, -6.41, 11.37], [-11.69, -3.68, 11.36], [-7.62, -7.56, 12.23], [-6.01, -5.04, 12.23], [-7.31, -5.48, 13.09], [-10.25, -4.6, 13.09], [-11.41, -2.08, 13.71], [-6.15, -8.0, 13.71], [-8.78, -5.04, 14.57], [-12.71, -2.52, 14.57], [-5.0, -6.2, 15.43], [-12.57, -3.89, 15.43], [-9.79, -3.89, 16.04], [-7.77, -6.2, 16.04], [-11.56, -5.04, 16.9], [-7.62, -7.56, 16.9], [-11.24, -2.96, 17.76], [-6.32, -7.12, 17.76], [-13.03, -4.6, 18.38], [-4.54, -5.48, 18.38], [-4.85, -7.56, 19.24], [-8.78, -5.04, 19.24], [-6.6, -8.73, 20.13], [-10.94, -1.39, 20.05], [-5.86, -6.39, 20.77], [-11.69, -3.68, 20.68], [-7.64, -7.57, 21.59], [-6.03, -5.02, 21.63], [-7.34, -5.44, 22.5], [-10.28, -4.59, 22.43], [-11.44, -1.97, 22.9], [-6.26, -7.9, 23.12], [-14.2, -5.05, 23.85], [-12.67, -2.51, 23.82], [-4.81, -6.21, 24.78], [-12.42, -3.98, 24.37], [-5.39, -6.24, 39.56], [-9.24, -0.85, 39.33], [-11.14, -2.92, 38.5], [-6.86, -0.64, 37.48], [-8.76, -2.72, 36.93], [-4.28, -6.13, 36.51], [-5.96, -8.2, 34.57], [-9.67, -2.78, 34.25], [-4.07, -6.11, 33.62], [-7.34, -2.6, 32.51], [-9.6, -0.9, 31.88], [-12.62, -3.03, 31.56], [-7.11, -2.57, 29.53], [-10.39, -1.01, 29.1], [-12.38, -3.05, 28.58], [-8.03, -0.86, 27.36], [-10.1, -2.78, 26.5], [-5.7, -6.31, 26.74], [-12.9, -4.98, 39.56], [-8.89, -4.63, 39.33], [-10.79, -6.7, 38.5], [-6.51, -4.43, 37.48], [-8.41, -6.5, 36.93], [-11.8, -4.87, 36.51], [-7.01, 3.15, 34.57], [-9.32, -6.56, 34.25], [-11.58, -4.85, 33.62], [-6.99, -6.38, 32.51], [-9.25, -4.68, 31.88], [-5.8, 3.27, 31.56], [-6.78, -6.39, 29.57], [-10.06, -4.58, 29.13], [-5.61, 3.29, 28.59], [-7.72, -4.3, 27.26], [-9.64, -6.54, 26.96], [-13.22, -5.06, 26.66], [-6.09, 1.33, 39.56], [-8.54, -8.41, 39.33], [-3.97, -0.39, 38.5], [-6.16, -8.21, 37.48], [-1.6, -0.2, 36.93], [-4.98, 1.43, 36.51], [-6.66, -0.64, 34.57], [-2.51, -0.26, 34.25], [-4.77, 1.45, 33.62], [-0.18, -0.08, 32.51], [-8.9, -8.46, 31.88], [-5.45, -0.51, 31.56], [-7.83, 4.95, 29.6], [-3.36, 1.57, 29.26], [-5.32, -0.41, 28.65], [-7.44, -8.39, 27.63], [-2.92, -0.15, 26.93], [-6.4, 1.38, 26.55], [-5.74, -2.46, 39.56], [-1.72, -2.11, 39.33], [-3.62, -4.18, 38.5], [-7.21, 3.14, 37.48], [-9.11, 1.06, 36.93], [-4.63, -2.35, 36.51], [-6.31, -4.42, 34.57], [-10.02, 1.0, 34.25], [-4.42, -2.33, 33.62], [-7.69, 1.18, 32.51], [-2.08, -2.16, 31.88], [-5.1, -4.29, 31.56], [-7.55, 1.24, 29.53], [-3.02, -2.26, 29.22], [-4.88, -4.36, 28.68], [-8.67, 3.03, 27.46], [-10.54, 0.86, 26.71], [-5.52, -2.43, 26.69]], "largest_force_eV_per_A": 0.021}, "notes_on_the_results": {"warnings": ["TaSb₂ has few states at its Fermi level, which its faces, strain or doping can therefore move, and it's calculated without spin–orbit coupling."]}, "run_times": ["structure search with the learned potential PET-MAD and D3 (264 atoms): 813 s on 16 vCPUs (AMD EPYC).", "r²SCAN+rVV10 potentials and edges of a bulk crystal in our DFT code (12 atoms): 5 s on 16 vCPUs (AMD EPYC).", "HSE06 band edges of a bulk crystal in our DFT code (12 atoms): 9 s on 16 vCPUs (AMD EPYC).", "r²SCAN+rVV10 relaxation of a slab in our DFT code, 3 runs (72 to 264 atoms): 118 to 1,389 s each on 16 vCPUs (Intel Xeon).", "r²SCAN+rVV10 single point of a slab in our DFT code (264 atoms): 474 s on 60 vCPUs (Intel Xeon).", "r²SCAN+rVV10 single point of a slab in our DFT code, 2 runs (72 to 192 atoms): 223 to 384 s each on 16 vCPUs (Intel Xeon)."]}